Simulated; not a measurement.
{"series": "Ordered monolayers: R = 1H,1H,2H,2H-perfluorodecyl; bare monoclinic HfO₂(-111); 3.44 molecules per nm²", "what_changes": "the head", "about": "These values are gathered from the members' own records, and the series may have further members that aren't given here. A pair of members is compared in the methods that have both. The methods disagree on it if two put it in opposite orders, each by more than any stated margin, and it's otherwise too close to tell if one is within that margin. Signs are counted likewise. A percentage is null where the mean size is within the margin. Agreement between methods doesn't show that they're right.", "quantities": [{"quantity": "the energy of the equation, per molecule, in eV", "methods_and_checks": ["Plane-wave PAW DFT in VASP 6.6.1, at 0 K with no vibrations. rev-vdW-DF2 relaxed the structures, and r²SCAN+rVV10, optB88-vdW and BEEF-vdW are single points on those. These calculations missed our marks against measured monolayers, as their changes of work function are off by 69 to 87%, mostly too negative, and their energies are unchecked. A second, harder search of 55 random layers found a packing over 0.1 eV lower for 3 of them, by up to 0.3 eV (16%). It moved their changes of work function, which depend strongly on the packing, by about 0.14 eV (12%) on average, and by up to 1.6 eV."], "members": [{"member": "R–COOH → RCOO* + H*", "rev-vdW-DF2": -2.92, "r²SCAN+rVV10": -3.39, "optB88-vdW": -3.54, "BEEF-vdW": -2.74}, {"member": "R–NH₂ → RNH₂*", "rev-vdW-DF2": -1.83, "r²SCAN+rVV10": -2.12, "optB88-vdW": -2.37, "BEEF-vdW": -1.64}, {"member": "R–OH → RO* + H*", "note": "Protons moved as it relaxed. In each cell the molecules have given 2 to the face, where by the equation they give 3. The values are of the relaxed structure.", "rev-vdW-DF2": -2.08, "r²SCAN+rVV10": -2.43, "optB88-vdW": -2.65, "BEEF-vdW": -1.91}, {"member": "R–PO(OH)₂ → RPO₃H* + H*", "rev-vdW-DF2": -3.68, "r²SCAN+rVV10": -4.17, "optB88-vdW": -4.29, "BEEF-vdW": -3.31}, {"member": "R–SH → RS* + H*", "note": "Protons moved as it relaxed. In each cell the molecules have given 2 to the face, where by the equation they give 3. The values are of the relaxed structure.", "rev-vdW-DF2": -1.92, "r²SCAN+rVV10": -2.28, "optB88-vdW": -2.46, "BEEF-vdW": -1.72}, {"member": "R–SO₃H → RSO₃* + H*", "rev-vdW-DF2": -3.4, "r²SCAN+rVV10": -3.94, "optB88-vdW": -4.07, "BEEF-vdW": -3.15}], "agreement": {"margin": 0.1, "all methods": {"on_each_member's_sign": {"agree": 6, "disagree": 0}, "on_each_pair's_order": {"agree": 14, "disagree": 0, "too_close_to_tell": 1}}, "r²SCAN+rVV10 against rev-vdW-DF2": {"on_each_member's_sign": {"agree": 6, "disagree": 0}, "on_each_pair's_order": {"agree": 14, "disagree": 0, "too_close_to_tell": 1}, "mean_difference": -0.417, "mean_absolute_difference_as_percent_of_the_mean_size": 15.8, "mean_absolute_difference_in_changes_between_members_as_percent_of_their_mean_size": 12.3}, "optB88-vdW against rev-vdW-DF2": {"on_each_member's_sign": {"agree": 6, "disagree": 0}, "on_each_pair's_order": {"agree": 14, "disagree": 0, "too_close_to_tell": 1}, "mean_difference": -0.592, "mean_absolute_difference_as_percent_of_the_mean_size": 22.4, "mean_absolute_difference_in_changes_between_members_as_percent_of_their_mean_size": 6.4}, "BEEF-vdW against rev-vdW-DF2": {"on_each_member's_sign": {"agree": 6, "disagree": 0}, "on_each_pair's_order": {"agree": 14, "disagree": 0, "too_close_to_tell": 1}, "mean_difference": 0.227, "mean_absolute_difference_as_percent_of_the_mean_size": 8.6, "mean_absolute_difference_in_changes_between_members_as_percent_of_their_mean_size": 8.4}}}, {"quantity": "the change of work function, in eV", "methods_and_checks": ["Plane-wave PAW DFT in VASP 6.6.1, at 0 K with no vibrations. rev-vdW-DF2 relaxed the structures, and r²SCAN+rVV10, optB88-vdW and BEEF-vdW are single points on those. These calculations missed our marks against measured monolayers, as their changes of work function are off by 69 to 87%, mostly too negative, and their energies are unchecked. A second, harder search of 55 random layers found a packing over 0.1 eV lower for 3 of them, by up to 0.3 eV (16%). It moved their changes of work function, which depend strongly on the packing, by about 0.14 eV (12%) on average, and by up to 1.6 eV."], "members": [{"member": "R–COOH → RCOO* + H*", "rev-vdW-DF2": -0.48, "r²SCAN+rVV10": -0.47, "optB88-vdW": -0.47, "BEEF-vdW": -0.36}, {"member": "R–NH₂ → RNH₂*", "rev-vdW-DF2": -1.28, "r²SCAN+rVV10": -1.27, "optB88-vdW": -1.28, "BEEF-vdW": -1.24}, {"member": "R–OH → RO* + H*", "note": "Protons moved as it relaxed. In each cell the molecules have given 2 to the face, where by the equation they give 3. The values are of the relaxed structure.", "rev-vdW-DF2": 0.09, "r²SCAN+rVV10": 0.14, "optB88-vdW": 0.1, "BEEF-vdW": 0.18}, {"member": "R–PO(OH)₂ → RPO₃H* + H*", "rev-vdW-DF2": 0.45, "r²SCAN+rVV10": 0.5, "optB88-vdW": 0.46, "BEEF-vdW": 0.56}, {"member": "R–SH → RS* + H*", "note": "Protons moved as it relaxed. In each cell the molecules have given 2 to the face, where by the equation they give 3. The values are of the relaxed structure.", "rev-vdW-DF2": 0.06, "r²SCAN+rVV10": 0.1, "optB88-vdW": 0.08, "BEEF-vdW": 0.15}, {"member": "R–SO₃H → RSO₃* + H*", "rev-vdW-DF2": 0.43, "r²SCAN+rVV10": 0.49, "optB88-vdW": 0.44, "BEEF-vdW": 0.56}], "agreement": {"margin": 0.3, "all methods": {"on_each_member's_sign": {"agree": 4, "disagree": 0, "too_close_to_tell": 2}, "on_each_pair's_order": {"agree": 13, "disagree": 0, "too_close_to_tell": 2}}, "r²SCAN+rVV10 against rev-vdW-DF2": {"on_each_member's_sign": {"agree": 4, "disagree": 0, "too_close_to_tell": 2}, "on_each_pair's_order": {"agree": 13, "disagree": 0, "too_close_to_tell": 2}, "mean_difference": 0.0367, "mean_absolute_difference_as_percent_of_the_mean_size": 7.9, "mean_absolute_difference_in_changes_between_members_as_percent_of_their_mean_size": 3.3}, "optB88-vdW against rev-vdW-DF2": {"on_each_member's_sign": {"agree": 4, "disagree": 0, "too_close_to_tell": 2}, "on_each_pair's_order": {"agree": 13, "disagree": 0, "too_close_to_tell": 2}, "mean_difference": 0.01, "mean_absolute_difference_as_percent_of_the_mean_size": 2.2, "mean_absolute_difference_in_changes_between_members_as_percent_of_their_mean_size": 0.9}, "BEEF-vdW against rev-vdW-DF2": {"on_each_member's_sign": {"agree": 4, "disagree": 0, "too_close_to_tell": 2}, "on_each_pair's_order": {"agree": 13, "disagree": 0, "too_close_to_tell": 2}, "mean_difference": 0.0967, "mean_absolute_difference_as_percent_of_the_mean_size": 20.8, "mean_absolute_difference_in_changes_between_members_as_percent_of_their_mean_size": 4.9}}}]}